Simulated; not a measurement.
{"formula": "Ir3Ge4", "space_group": "Pnma", "property": "plasma frequency and Fermi velocity", "method": {"name": "r²SCAN", "program": "The DFT code and BoltzTraP2 26.3.1", "known_error": "In our tests on 28 metals, its plasma frequencies missed the measured ones by 13% in the median and were mostly too high, most of all in the magnets Fe and FeSn, at 1.7 and 2.6 times the measured."}, "notes": ["BoltzTraP2 interpolated the bands from 231 irreducible k-points. The sums over the Fermi surface are at 300 K, without spin–orbit coupling. The plasma frequency is Drude's, unscreened. All electrons are taken to have one mean free path λ, which isn't calculated. Correlations that make electrons heavier are left out."], "structure": {"cell": {"a": 19.535, "b": 3.83, "c": 5.97}, "sites": [["Ir", "4c", 0.0316, 0.25, 0.1904], ["Ir", "4c", 0.1762, 0.25, 0.9982], ["Ir", "4c", 0.3259, 0.25, 0.1103], ["Ge", "4c", 0.1441, 0.25, 0.3875], ["Ge", "4c", 0.2662, 0.25, 0.7086], ["Ge", "4c", 0.4096, 0.25, 0.4278], ["Ge", "4c", 0.4509, 0.25, 0.9684]], "relaxed_in": "r²SCAN", "starting_structure": "a guess, made by putting other elements into another crystal's structure, and relaxing or resizing it with learned potentials"}, "values": {"plasma_frequency_eV": 3.15, "rms_fermi_velocity_1e5_m_per_s": 7.04, "resistivity_times_mean_free_path_1e-16_ohm_m2": 35.6, "lowest_plasma_frequency_eV": 1.82, "highest_plasma_frequency_eV": 4.41, "resistivity_times_mean_free_path_along_best_axis_1e-16_ohm_m2": 18.2, "resistivity_times_mean_free_path_along_worst_axis_1e-16_ohm_m2": 110}, "ground_state": {"method": "r²SCAN", "program": "dft", "energy_above_hull_meV_per_atom": 54, "magnetic_order": "none"}, "notes_on_the_results": {"notes": ["The plasma frequency is 4.41 eV along b, 2.64 along c and 1.82 along a, with a root mean square of 3.15. On their own k-mesh, these sums have 0.12 states per eV and atom at the Fermi level.", "The resistivity times λ is 18.2 × 10⁻¹⁶ Ω m² along b, 49.6 along c and 110 along a, with a harmonic mean of 35.6."]}, "run_times": {"this_property": ["r²SCAN single point with band energies, 5 runs (28 atoms, 120 k-points): from 21 s (bands at 44 k-points) to 3.4 min (bands at 320 k-points) on 16 vCPUs, summing to 8.9 min.", "BoltzTraP2, band interpolation and Boltzmann transport, 3 runs (28 atoms, 6 bands): from 3 s (44 irreducible k-points) to 3 s (231 irreducible k-points) on 4 vCPUs (AMD EPYC), summing to 9 s.", "Together these used 2.4 vCPU-hours."]}}